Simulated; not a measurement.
{"series": "Adsorption of the compounds MMe3 on bare CoSi₂(111), ending in a Si–Co–Si trilayer", "what_changes": "the central atom M", "about": "These values are gathered from the members' own records, and the series may have further members that aren't given here. A pair of members is compared in the methods that have both. The methods disagree on it if two put it in opposite orders, each by more than any stated margin, and it's otherwise too close to tell if one is within that margin. Signs are counted likewise. A percentage is null where the mean size is within the margin. Agreement between methods doesn't show that they're right.", "quantities": [{"quantity": "adsorption energy, in eV", "methods_and_checks": ["Plane-wave PAW DFT, with one adsorbate in a periodic slab's cell. A learned potential proposed the poses, r²SCAN+rVV10 relaxed the best, and the other functionals took its lowest structure, which they relaxed again on metals and left as it was elsewhere, so another form may be lower in them. Each value is for the lowest structure found in which the adsorbate stays whole, counted from the clean slab and the free adsorbate, and is negative for binding. A member that reacted in every start, or in effect in its lowest structure, is missing. Reactions weren't searched for and no barrier was calculated, so a member with no remark on a lower product may be only metastable too. Members can also differ in their cell, as each one's coverage shows, and unlike surfaces in their slab's thickness and in how fully they're ended."], "members": [{"member": "BMe3", "note": "0.9 per nm²; no bond to the surface; its class is unchecked against measurements", "r²SCAN+rVV10": -0.39, "rev-vdW-DF2": -0.37, "vdW-DF2": -0.36}, {"member": "AlMe3", "note": "0.9 per nm²; C bonded to the surface's Co at 2.14 Å; counted from the monomer, though its vapour can be largely dimers; the search also met a lower product of a reaction, at -3.44 eV in r²SCAN+rVV10; its class is unchecked against measurements", "r²SCAN+rVV10": -0.83, "rev-vdW-DF2": -0.64, "vdW-DF2": 0.09}], "agreement": {"margin": 0.05, "all methods": {"on_each_member's_sign": {"agree": 1, "disagree": 1}, "on_each_pair's_order": {"agree": 0, "disagree": 1}}, "rev-vdW-DF2 against r²SCAN+rVV10": {"on_each_member's_sign": {"agree": 2, "disagree": 0}, "on_each_pair's_order": {"agree": 1, "disagree": 0}, "mean_difference": 0.105, "mean_absolute_difference_as_percent_of_the_mean_size": 17.2, "mean_absolute_difference_in_changes_between_members_as_percent_of_their_mean_size": 38.6}, "vdW-DF2 against r²SCAN+rVV10": {"on_each_member's_sign": {"agree": 1, "disagree": 1}, "on_each_pair's_order": {"agree": 0, "disagree": 1}, "mean_difference": 0.475, "mean_absolute_difference_as_percent_of_the_mean_size": 77.9, "mean_absolute_difference_in_changes_between_members_as_percent_of_their_mean_size": 202.3}}}]}